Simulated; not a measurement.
{"title": "Diffusion of Nb through HfN, as an interstitial", "series": ["Guests in HfN, between the sites", "Nb in conducting nitrides, between the sites"], "method": "Plane-wave PAW DFT in our DFT code, in a neutral periodic cell of the ideal crystal, of fixed size, at 0 K, with no zero-point energy or spin–orbit coupling. The learned potential PET-OMat-S 1.0 proposed starting structures, and gives none of the values. r²SCAN relaxed them with quicker settings: a 2×2×2 k-mesh, a smearing of 0.2 eV, coarser grids, larger cores for a host's late metals, and plane waves that fade out around 390 eV. r²SCAN's energies are single points at those structures, on a 6×6×6 mesh (interpolated from a coarser one) with that cutoff at 510 eV and a search for lower electronic and magnetic states, and are extrapolated from a smearing of 0.1 eV to none. PBEsol, RPBE and optB86b-vdW gave single points on the coarse mesh, with spin only where r²SCAN has moments and with those structures stretched to each one's own lattice, and take r²SCAN's correction for the mesh.", "search": "The potential found 9 forms and tried 55 paths between them. r²SCAN then made 11 relaxations, screened the saddles that could matter by single points, and made 4 climbing-image elastic bands, from bent starts. No saddle's vibrations were calculated. The search lets the guest push out a host atom that stays near, but adds no other defect to the ideal crystal. This is diffusion through the perfect lattice, while in a real film grain boundaries are often much faster.", "definitions": "The migration barrier is the highest saddle of the lowest path found on which the guest can travel without end, over the defect's lowest form. The highest saddle over the guest's own element is the solution energy plus the barrier. The guest comes from body-centred cubic Nb. A relaxation volume is by how much the defect would swell a free crystal, and directions are on the conventional cell's three axes.", "known_errors": "Interstitials' barriers in compounds haven't been checked against measurements. In tests, a final mesh 1.6 times as dense moved 9 barriers by 0.01 eV on average (0.4% of their size, and 0.03 eV at most), and 21 vacancies' formation energies by 0.03 eV on average (1.4% of their size, and 0.13 eV at most). Cells of twice the size moved 14 barriers by 0.09 eV on average (3.0% of their size, and 0.39 eV at most), and 12 vacancies' formation energies by 0.07 eV on average (2.3% of their size, and 0.29 eV at most). VASP in our DFT code's place moved 7 barriers by 0.01 eV on average (0.3% of their size, and 0.02 eV at most), and 4 vacancies' formation energies by 0.01 eV on average (0.3% of their size, and 0.02 eV at most). The search can miss a lower path or form. Of 53 routes that a test searched again, twice as hard and with other potentials, 4 ended with a saddle or a resting form over 0.1 eV lower, and 2 with one that much higher, by up to 23% of the barrier. ", "host": {"name": "HfN", "structure": "rock salt", "space_group": "Fm-3m (225)", "r²SCAN lattice constants, Å": [4.526, 4.526, 4.526], "r²SCAN bulk modulus, GPa": 282, "supercell": "128 sites, at least 12.8 Å from their images", "formation energy, eV per atom": {"r²SCAN": -1.88, "PBEsol": -1.88, "RPBE": -1.46, "optB86b-vdW": -1.88}, "r²SCAN mean Bader charges, e": {"Hf": 2.02, "N": -2.02}, "r²SCAN chemical potentials, in eV from the pure elements'": {"Hf-rich (where N vacancies cost nothing)": {"Hf": -0.43, "N": -3.33}, "N-rich (where Hf vacancies cost nothing)": {"Hf": -1.31, "N": -2.44}}}, "values": {"migration barrier, eV": {"r²SCAN": 1.66, "PBEsol": 1.42, "RPBE": 1.48, "optB86b-vdW": 1.46}, "solution energy, eV": {"r²SCAN": 11.19, "PBEsol": 11.31, "RPBE": 10.61, "optB86b-vdW": 11.06}, "highest saddle over the guest's own element, eV": {"r²SCAN": 12.86, "PBEsol": 12.73, "RPBE": 12.09, "optB86b-vdW": 12.52}, "directions": "That barrier is for travel in all three dimensions.", "agreement": "r²SCAN, PBEsol, RPBE and optB86b-vdW put the migration barrier from 1.42 to 1.66 eV, a spread of 14% of r²SCAN's value."}, "rates": {"about": "Each is log₁₀ of a rate in s⁻¹, as ν exp(−E/kT) with that functional's energy. ν is 7.1 THz, the frequency in a sine-shaped well of the limiting hop's r²SCAN height, length and mass. That leaves out the entropy and the number of equivalent hops, which can add two or more decades, and an error of 0.1 eV is 0.75 decades at 400 °C.", "one interstitial's passages over the highest saddle": {"100 °C": {"r²SCAN": -9.6, "PBEsol": -6.3, "RPBE": -7.1, "optB86b-vdW": -6.9}, "400 °C": {"r²SCAN": 0.4, "PBEsol": 2.2, "RPBE": 1.8, "optB86b-vdW": 1.9}, "800 °C": {"r²SCAN": 5.0, "PBEsol": 6.2, "RPBE": 5.9, "optB86b-vdW": 6.0}}}, "the lowest form, in r²SCAN": {"form": "The guest lies off the sites, 1.13 Å from the nearest. Empty or shared site: Hf (1.1 Å from the guest). An atom of Hf (2.3 Å from the guest) lies off the sites, 2.06 Å from an atom of N.", "guest's nearest atoms' distances, Å": {"N": [2.06, 2.06, 2.06], "Hf": [2.25, 2.6, 2.6, 2.6]}, "guest's Bader charge, e": 0.62, "guest's Bader volume, Å³": 13.2, "guest's moment, μB": 0.0, "relaxation volume, Å³": 28.3, "atoms around the guest (x y z from it, Å)": "N -1.89 0.59 0.59; N 0.59 -1.89 0.59; N 0.59 0.59 -1.89; Hf 1.30 1.30 1.30; Hf -1.78 -1.78 0.67; Hf 0.67 -1.78 -1.78; Hf -1.78 0.67 -1.78; N -1.68 -1.68 -1.68; Hf -1.54 0.64 2.83; Hf 0.64 -1.54 2.83; Hf -1.53 2.83 0.64; Hf 0.64 2.83 -1.54; Hf 2.83 -1.54 0.64; Hf 2.83 0.64 -1.54; N 0.73 3.20 0.73; N 3.20 0.73 0.73; N 0.73 0.73 3.20"}, "the highest saddle, in r²SCAN": {"on a hop in which": "the guest moves 1.35 Å", "guest's nearest atoms' distances, Å": {"N": [1.9, 2.23, 2.23, 2.31], "Hf": [2.35, 2.43, 2.43]}, "guest's Bader charge, e": 0.82, "guest's Bader volume, Å³": 12.4, "guest's moment, μB": 0.0, "relaxation volume, Å³": 28.2, "atoms around the guest (x y z from it, Å)": "N -1.01 -1.01 -1.26; N -0.67 1.61 1.39; N 1.61 -0.67 1.39; N 1.52 1.52 -0.85; Hf -1.04 -1.04 1.83; Hf -0.93 1.93 -1.15; Hf 1.93 -0.93 -1.15; Hf 1.65 1.65 1.45; Hf -3.05 -0.70 -0.87; Hf -0.70 -3.05 -0.87; Hf -0.73 -0.73 -3.28; N -3.11 -0.78 1.41; N -0.78 -3.11 1.41"}, "path": {"about": "Energies here are r²SCAN's with the quicker settings, over form A, which is the lowest with the final ones. These hops can be repeated without end, and each round advances the guest by 1.6 Å along [1 -1 0] on average.", "forms": {"A": {"energy, eV": 0.0, "form": "The guest lies off the sites, 1.13 Å from the nearest. Empty or shared site: Hf (1.1 Å from the guest). An atom of Hf (2.3 Å from the guest) lies off the sites, 2.06 Å from an atom of N."}}, "hops": [{"from": "A", "to": "A", "in which": "the guest moves 1.35 Å", "top, eV": 1.67}, {"from": "A", "to": "A", "in which": "the guest moves 1.3 Å and an atom of Hf moves 1.3 Å", "top, eV": 1.2}]}, "run_times": ["r²SCAN relaxation of the perfect supercell, in our DFT code (128 atoms): 129 s on 16 vCPUs (AMD EPYC).", "r²SCAN single points at the full cutoff, on the fine mesh with a search for lower electronic states, and on the coarse mesh, in our DFT code, 4 runs (128 to 129 atoms): 49 to 66 s each on one H100.", "single points in PBEsol, RPBE, optB86b-vdW, in our DFT code (128 atoms): 206 s on 8 vCPUs (AMD EPYC).", "relaxations of a reference crystal or molecule in each functional, in our DFT code, 8 runs (1 to 2 atoms): 7 to 22 s each on 8 vCPUs (AMD EPYC).", "a search for forms and paths with the learned potential PET-OMat-S 1.0, which only proposes structures (129 atoms): 672 s on 8 vCPUs (Intel Xeon).", "a stretch of the search for the lowest path, which is many r²SCAN relaxations and elastic bands, in our DFT code (129 atoms): 230 s on one H100.", "single points in PBEsol, RPBE, optB86b-vdW, in our DFT code (129 atoms): 45 s on one H100."]}